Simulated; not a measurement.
{"formula": "La2NiGa7", "space_group": "I4_1md", "property": "Bader charges", "method": {"name": "r²SCAN, with Bader's analysis of the density", "program": "our DFT code", "known_error": "In our tests on over 100 crystals, our DFT code's and VASP's mean charges of an element differed by 0.01 e in the median, and by about 0.3 e at most, in perchlorates, where our DFT code's match a calculation with all the electrons."}, "notes": ["Sites are numbered by element in the order of the structure's list, and are given only where an element's atoms differ by 0.05 e or more.", "A Bader charge is not an oxidation state: in a salt it's usually smaller, and in an alloy it also counts how the atoms share the space.", "Our own script averages the atoms' charges, and gives any maximum of the density on a bond between two like atoms of a non-metal or metalloid to those atoms.", "Electrons between the atoms, as in an electride, count as an atom's unless the density has a maximum there."], "caution": "The crystal's structure or ground state is in some doubt; see the notes after the results.", "structure": {"cell": {"a": 6.143, "c": 20.609}, "sites": [["La", "4a", 0, 0, 0], ["La", "4a", 0, 0, 0.4963], ["Ni", "4a", 0, 0, 0.6797], ["Ga", "4a", 0, 0, 0.1813], ["Ga", "4a", 0, 0, 0.3031], ["Ga", "4a", 0, 0, 0.793], ["Ga", "16c", 0.2317, 0.2582, 0.8723]], "relaxed_in": "r²SCAN", "starting_structure": "a guess, made by putting other elements into another crystal's structure, and relaxing or resizing it with learned potentials"}, "values": {"mean_charges_e": {"La": 1.47, "Ni": -0.71, "Ga": -0.32}, "charges_of_unlike_sites_e": {"Ga1": -0.47, "Ga2": -0.49, "Ga3": -0.42, "Ga4": -0.22}, "mean_basin_volumes_Å3": {"La": 22.6, "Ni": 16.4, "Ga": 19.0}}, "ground_state": {"method": "r²SCAN", "program": "our DFT code", "energy_above_hull_meV_per_atom": 0, "magnetic_order": "none"}, "notes_on_the_results": {"notes": ["The remaining notes are on the crystal's structure and ground state.", "Learned potentials relaxed some other structures of this formula and put them higher, and DFT didn't calculate them, so one may still be lower."]}, "run_times": {"this_property": ["Our DFT code, r²SCAN single point with Bader charges (20 atoms, 243 k-points): 26 s on 16 vCPUs (Intel Xeon)."]}}